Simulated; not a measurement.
{"formula": "Ce2SbON", "space_group": "I-4m2", "property": "elastic stiffness", "method": {"name": "r²SCAN, from the stresses under strains of about 1% with the atoms relaxed, at 0 K", "program": "dft", "known_error": "In our tests of r²SCAN on semiconductors and insulators without moments, the bulk modulus was typically 6% from the measured one (167 crystals), and the shear modulus 4%, mostly too high (57)."}, "notes": ["The constants are the independent ones, in Voigt's notation, with x along a and y in the plane of a and b.", "The first three moduli are a polycrystal's, as Hill's means of Reuss's and Voigt's bounds, and they give the sound speeds and the Debye temperature. The hydrostatic bulk modulus is a single crystal's, in the limit of zero pressure. The minimum conductivity is Cahill's estimate of what vibrations alone would carry in the same solid fully disordered, at high temperature, and isn't the crystal's.", "An elastically stable crystal can still have unstable vibrations.", "The values leave out spin–orbit coupling.", "The remaining notes are on the crystal's structure and ground state.", "The ground state's two gaps alone don't show whether spin–orbit coupling has inverted the bands.", "With spin–orbit coupling a gap in r²SCAN is usually too narrow, unless the bands are inverted, so it needn't be nearer the real one than the gap without."], "caution": "The crystal's structure or ground state is in some doubt; see the notes after the results.", "values": {"bulk_modulus_GPa": 81.9, "shear_modulus_GPa": 36.9, "young_modulus_GPa": 96.2, "poisson_ratio": 0.3, "elastically_stable": true, "elastic_constants_GPa": {"C11": 168, "C12": 63.0, "C13": 47.3, "C33": 108, "C44": 20.1, "C66": 73.7}, "density_g_per_cm3": 7.14, "hydrostatic_bulk_modulus_GPa": 79.4, "bulk_modulus_bounds_GPa": [79.4, 84.4], "shear_modulus_bounds_GPa": [31.9, 41.9], "universal_anisotropy_index": 1.6, "bulk_over_shear_modulus": 2.22, "young_moduli_along_x_y_z_GPa": [135, 135, 88.3], "linear_compressibilities_along_x_y_z_per_TPa": [2.95, 2.95, 6.7], "longitudinal_sound_speed_km_per_s": 4.28, "transverse_sound_speed_km_per_s": 2.27, "mean_sound_speed_km_per_s": 2.54, "debye_temperature_K": 278, "minimum_lattice_thermal_conductivity_W_per_m_K": 0.66}, "structure": {"cell": {"a": 3.972, "c": 12.738}, "sites": [["Ce", "4e", 0, 0, 0.3406], ["Sb", "2a", 0, 0, 0], ["O", "2c", 0, 0.5, 0.25], ["N", "2d", 0, 0.5, 0.75]], "relaxed_in": "r²SCAN", "starting_structure": "a guess, made by putting other elements into another crystal's structure, and relaxing or resizing it with learned potentials"}, "ground_state": {"method": "r²SCAN", "program": "dft", "energy_above_hull_meV_per_atom": 6, "magnetic_order": "none"}, "notes_on_the_results": {"notes": ["The remaining notes are on the crystal's structure and ground state.", "The crystal lies 6 meV per atom above another structure of this formula, one from our own calculations in space group Cmme.", "In r²SCAN, a gap as narrow as this crystal's is often half the real one, or less."]}, "run_times": {"this_property": ["r²SCAN relaxation in a fixed cell for the elastic constants, 4 runs (5 atoms, 17×17×17 k-mesh): from 2.8 min (3 steps) to 10 min (6 steps) on 16 vCPUs, summing to 24 min."]}}